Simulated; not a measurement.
{"formula": "Ba2AuIn7", "space_group": "P4mm", "property": "plasma frequency and Fermi velocity", "method": {"name": "r²SCAN", "program": "The DFT code and BoltzTraP2 26.3.1", "known_error": "In our tests on 28 metals, its plasma frequencies missed the measured ones by 13% in the median and were mostly too high, most of all in the magnets Fe and FeSn, at 1.7 and 2.6 times the measured."}, "notes": ["BoltzTraP2 interpolated the bands from 3200 irreducible k-points. The sums over the Fermi surface are at 300 K, without spin–orbit coupling. The plasma frequency is Drude's, unscreened. All electrons are taken to have one mean free path λ, which isn't calculated. Correlations that make electrons heavier are left out."], "caution": "The crystal's structure or ground state is in some doubt; see the notes after the results.", "structure": {"cell": {"a": 4.888, "c": 12.14}, "sites": [["Ba", "1a", 0, 0, 0], ["Ba", "1b", 0.5, 0.5, 0.494], ["Au", "1a", 0, 0, 0.3731], ["In", "1a", 0, 0, 0.5983], ["In", "1b", 0.5, 0.5, 0.1152], ["In", "1b", 0.5, 0.5, 0.8805], ["In", "2c", 0.5, 0, 0.2574], ["In", "2c", 0.5, 0, 0.7423]], "relaxed_in": "r²SCAN", "starting_structure": "a guess, made by putting other elements into another crystal's structure, and relaxing or resizing it with learned potentials"}, "values": {"plasma_frequency_eV": 4.32, "rms_fermi_velocity_1e5_m_per_s": 7.62, "resistivity_times_mean_free_path_1e-16_ohm_m2": 21.2, "lowest_plasma_frequency_eV": 3.08, "highest_plasma_frequency_eV": 4.83, "resistivity_times_mean_free_path_along_best_axis_1e-16_ohm_m2": 17.0, "resistivity_times_mean_free_path_along_worst_axis_1e-16_ohm_m2": 41.6}, "ground_state": {"method": "r²SCAN", "program": "dft", "energy_above_hull_meV_per_atom": 0, "magnetic_order": "none"}, "notes_on_the_results": {"notes": ["The plasma frequency is 4.83 eV in the ab plane and 3.08 along c, with a root mean square of 4.32. On their own k-mesh, these sums have 0.36 states per eV and atom at the Fermi level.", "The resistivity times λ is 17.0 × 10⁻¹⁶ Ω m² in the ab plane and 41.6 along c, with a harmonic mean of 21.2.", "The remaining notes are on the crystal's structure and ground state.", "Learned potentials relaxed some other structures of this formula and put them higher, and DFT didn't calculate them, so one may still be lower."]}, "run_times": {"this_property": ["r²SCAN single point with band energies (10 atoms, 144 k-points, bands at 40 k-points): 23 s on 4 vCPUs (AMD EPYC).", "r²SCAN single point with band energies, 11 runs (10 atoms, 144 k-points): from 17 s (bands at 84 k-points) to 82 s (bands at 1,600 k-points) on 16 vCPUs (AMD EPYC), summing to 8.6 min.", "BoltzTraP2, band interpolation and Boltzmann transport, 5 runs (10 atoms, 6 bands): from 5 s (40 irreducible k-points) to 17 s (1,245 irreducible k-points) on 4 vCPUs (AMD EPYC), summing to 44 s.", "BoltzTraP2, band interpolation and Boltzmann transport (10 atoms, 6 bands, 3,200 irreducible k-points): 59 s on 32 vCPUs (AMD EPYC).", "Together these used 2.9 vCPU-hours."]}}